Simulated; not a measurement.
{"formula": "BaSnPoO6", "space_group": "P312", "property": "band gap", "method": {"name": "HSE06, without phonons or spin–orbit coupling, but for the values that name the coupling", "program": "dft", "known_error": "In our tests on 31 oxides and halides of Zn, Cd, Ga, In, Ge, Sn or Sb, HSE06's gap was nearly always narrower than the measured one, by 0.55 eV on average."}, "notes": ["HSE06's band edges were sought on its k-mesh, at points where the ground state's bands lie at or near their edges, and where its own levels pointed to a narrower gap. So a place that symmetry doesn't fix is usually taken from those bands, and is only rough.", "The change that spin–orbit coupling makes to the gap is from HSE06 made self-consistent with it.", "Coordinates of k are in the reciprocal axes of the conventional cell.", "The remaining notes are on the crystal's structure and ground state.", "Nearly all the compounds of Po from which the hull is built are copies of like elements' compounds, so a missing competing phase is likelier than usual."], "structure": {"cell": {"a": 5.489, "c": 5.787}, "sites": [["Ba", "1a", 0, 0, 0], ["Sn", "1d", "1/3", "2/3", 0.5], ["Po", "1f", "2/3", "1/3", 0.5], ["O", "6l", 0.3842, 0.0033, 0.7]], "relaxed_in": "r²SCAN", "starting_structure": "a guess, made by putting other elements into another crystal's structure, with its cell estimated from like compounds, by learned potentials and a fit to DFT's volumes"}, "values": {"band_gap_eV": 3.11, "gap_type": "indirect", "valence_top_at": "near k = (0.12, 0.12, 0.07)", "conduction_bottom_at": "Γ", "least_direct_gap_eV": 3.16, "least_direct_gap_at": "Γ", "band_gap_with_spin_orbit_eV": 3.14, "least_direct_gap_with_spin_orbit_eV": 3.18}, "ground_state": {"method": "r²SCAN", "program": "dft", "energy_above_hull_meV_per_atom": 20, "band_gap_eV": 2.1, "band_gap_with_spin_orbit_eV": 2.12, "magnetic_order": "none"}, "notes_on_the_results": {"notes": ["At their nearest, the two edges' k-points lie 0.29 Å⁻¹ apart."]}, "run_times": {"this_property": ["HSE06 single point with band energies, 2 runs (9 atoms): 9 s (3×3×3 k-mesh, bands at 1 k-point) and 64 s (81 k-points, bands at 5 k-points) on 16 vCPUs.", "HSE06+SOC single point with band energies (9 atoms, 3×3×3 k-mesh, bands at 1 k-point): 90 s on 16 vCPUs (Intel Xeon).", "Together these used 43 vCPU-minutes."]}}